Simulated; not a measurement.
{"formula": "La4Ni2Zn3", "space_group": "P2/m", "property": "plasma frequency and Fermi velocity", "method": {"name": "r²SCAN", "program": "The DFT code and BoltzTraP2 26.3.1", "known_error": "In our tests on 28 metals, its plasma frequencies missed the measured ones by 13% in the median and were mostly too high, most of all in the magnets Fe and FeSn, at 1.7 and 2.6 times the measured."}, "notes": ["BoltzTraP2 interpolated the bands from 5375 irreducible k-points. The sums over the Fermi surface are at 300 K, without spin–orbit coupling. The plasma frequency is Drude's, unscreened. All electrons are taken to have one mean free path λ, which isn't calculated. Correlations that make electrons heavier are left out."], "values": {"plasma_frequency_eV": 3.28, "rms_fermi_velocity_1e5_m_per_s": 3.68, "resistivity_times_mean_free_path_1e-16_ohm_m2": 17.7, "lowest_plasma_frequency_eV": 2.62, "highest_plasma_frequency_eV": 3.95, "resistivity_times_mean_free_path_along_best_axis_1e-16_ohm_m2": 12.5, "resistivity_times_mean_free_path_along_worst_axis_1e-16_ohm_m2": 25.7}, "structure": {"cell": {"a": 7.291, "b": 3.791, "c": 7.914, "beta": 105.66}, "sites": [["La", "2m", 0.0777, 0, 0.7128], ["La", "2m", 0.3855, 0, 0.2013], ["Ni", "2n", 0.3431, 0.5, 0.8864], ["Zn", "1b", 0, 0.5, 0], ["Zn", "2n", 0.3163, 0.5, 0.5247]], "relaxed_in": "r²SCAN", "starting_structure": "a guess, made by putting other elements into another crystal's structure, and relaxing or resizing it with learned potentials"}, "ground_state": {"method": "r²SCAN", "program": "dft", "energy_above_hull_meV_per_atom": 2, "magnetic_order": "none"}, "notes_on_the_results": {"notes": ["The plasma frequency is 3.95 eV along b, 3.14 normal to the ab plane and 2.62 along a, with a root mean square of 3.28. On their own k-mesh, these sums have 0.71 states per eV and atom at the Fermi level.", "The resistivity times λ is 12.5 × 10⁻¹⁶ Ω m² along b, 19.9 normal to the ab plane and 25.7 along a, with a harmonic mean of 17.7."]}, "run_times": {"this_property": ["r²SCAN single point with band energies, 13 runs (9 atoms, 210 k-points): from 12 s (bands at 100 k-points) to 41 s (bands at 1,344 k-points) on 16 vCPUs (AMD EPYC), summing to 5.8 min.", "BoltzTraP2, band interpolation and Boltzmann transport, 4 runs (9 atoms, 9 bands): from 3 s (100 irreducible k-points) to 15 s (1,899 irreducible k-points) on 4 vCPUs (Intel Xeon), summing to 27 s.", "BoltzTraP2, band interpolation and Boltzmann transport (9 atoms, 9 bands, 5,375 irreducible k-points): 70 s on 32 vCPUs (AMD EPYC).", "Together these used 2.2 vCPU-hours."]}}